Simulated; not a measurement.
{"title": "Diffusion of P through Rh, as an interstitial", "series": ["Light impurities in Rh, between the sites", "P in elemental metals, between the sites"], "method": "Plane-wave PAW DFT in VASP 6.6.1, in a neutral periodic cell of the ideal crystal, of fixed size, with no spin–orbit coupling. The supercells have no spin, though PBEsol tested the guest's main structures for a moment. The learned potentials PET-OMat-S 1.0 and PET-MAD-S 1.6 proposed structures and shaped the optimiser's steps, and give none of the values. r²SCAN relaxed them with quicker settings: a coarse 2×2×2 k-mesh, a smearing of 0.2 eV, a cutoff of 400 eV, and softer PAW datasets, some with fewer semicore shells. Those also gave the guest's force constants, by central differences with the host held still. Its final energies are single points at 500 eV, with the recommended or harder datasets, on a 5×5×5 mesh in the coarse mesh's density (Harris's energy), extrapolated from a smearing of 0.1 eV to none. For those each structure was given any symmetry that it had within 0.1 Å, and stretched to those datasets' lattice, which was relaxed at 800 eV. r²SCAN+rVV10, PBEsol and RPBE gave single points at those structures on the coarse mesh, stretched to each one's own lattice (for r²SCAN+rVV10 only to first order, by the pressure), and take r²SCAN's correction for the mesh and its force constants. Each relaxed its own gases and elements.", "search": "Between them the potentials found 5 forms and tried 46 paths. r²SCAN's runs on those that could matter numbered 3 for single points, 1 for relaxations and 1 for searches for saddles. Each new saddle that converged was followed down to its ends. Twenty random cases were searched again, harder and from another seed but with the same potentials. They gave no path that was over 0.02 eV (1%) lower. The guest may push out a host atom that stays near, but the crystal has no other defect. In a real film, grain boundaries are often much faster than the lattice.", "definitions": "A migration barrier is the highest saddle of the lowest path found on which the guest can travel without end in those directions, over its lowest form. Directions are on the conventional cell's three axes. The diffusivity is a lone interstitial's, from harmonic transition-state theory for each hop found, summed over the crystal's network of them. It counts only the guest's own vibrations, and leaves out the host's, tunnelling, recrossing, expansion, melting and changes of phase. The theory fails where a barrier is under a few kT, and an error of 0.1 eV is 0.75 decades at 400 °C. The activation energy and D₀ are those of the tangent to ln D against 1/kT. The permeability is the interstitials' steady flux times a film's thickness, with 1 bar of each named gas on one side and no guest on the other. It assumes a dilute solution, surfaces in equilibrium with the gases, and that no compound of the guest forms, so under a reactive gas it's only a coefficient, to be scaled down to the guest's real activity. A relaxation volume is the defect's swelling of the crystal at a fixed shape: the rise in the cell's pressure times its volume, over the bulk modulus for an even scaling of the perfect crystal. A free crystal's can differ much where the crystal is anisotropic or its atoms shift under pressure, and a small one even in sign. The strain energy is roughly what the even swelling would release, and hasn't been taken off.", "known_errors": "We found no sound measurement for this sort of guest and host, so these values are unchecked. In tests, a still finer mesh moved barriers by up to 0.04 eV (3%) in eight cases, harder datasets at 600 eV by up to 0.01 eV (1%) in six, and a self-consistent density by as much in five. The fine mesh's own correction can be 0.2 eV (about 10%), so the path that the coarse one chose may not be quite the lowest. The cell's size wasn't tested. Relaxation volumes come from the coarse mesh, and were up to 12% off for five interstitials, and probably about 20% for copper's vacancy, though one doubtful test gave 50%. A hop that seemed to lie well under the highest had only one single point, which can miss its top.", "doubts": ["Some of these results are doubtful; see the notes after them."], "host": {"name": "Rh", "structure": "face-centred cubic", "space_group": "Fm-3m (225)", "r²SCAN lattice constants, Å": [3.806, 3.806, 3.806], "r²SCAN bulk modulus, under a uniform stretch with no relaxation, GPa": 282, "supercell": "108 sites, about 11 Å or more from their images"}, "traps": "In r²SCAN, a vacancy binds this guest by 2.86 eV. With vacancies in equilibrium, r²SCAN has only about 10^-11 of the guests as interstitials at 400 °C. So a measured diffusivity would be that much lower, unless the guest moves faster with vacancies, which wasn't calculated. Such traps lower the effective diffusivity, but not the steady permeation by interstitials.", "values": {"migration barrier in all three dimensions, eV": {"static": {"r²SCAN": 2.12, "r²SCAN+rVV10": 2.17, "PBEsol": 2.22, "RPBE": 2.01}, "with zero-point energies": {"r²SCAN": 2.1, "r²SCAN+rVV10": 2.15, "PBEsol": 2.2, "RPBE": 1.99}}, "agreement": "r²SCAN, r²SCAN+rVV10, PBEsol and RPBE put the lowest static barrier from 2.01 to 2.22 eV, a spread of 10% of r²SCAN's value.", "diffusivity": {"log₁₀ D, with D in m²/s": {"100 °C": {"r²SCAN": -34.7, "r²SCAN+rVV10": -35.4, "PBEsol": -36.1, "RPBE": -33.2}, "400 °C": {"r²SCAN": -22.0, "r²SCAN+rVV10": -22.3, "PBEsol": -22.7, "RPBE": -21.1}, "800 °C": {"r²SCAN": -16.1, "r²SCAN+rVV10": -16.3, "PBEsol": -16.5, "RPBE": -15.5}}, "activation energy at 400 °C, eV": {"r²SCAN": 2.12, "r²SCAN+rVV10": 2.17, "PBEsol": 2.22, "RPBE": 2.0}, "log₁₀ D₀ at 400 °C, with D₀ in m²/s": {"r²SCAN": -6.1, "r²SCAN+rVV10": -6.1, "PBEsol": -6.1, "RPBE": -6.1}}, "log₁₀ of the permeability, in atoms m⁻¹ s⁻¹": {"under P₂": {"100 °C": {"r²SCAN": -8.4, "r²SCAN+rVV10": -8.5, "PBEsol": -10.9, "RPBE": -8.0}, "400 °C": {"r²SCAN": 3.2, "r²SCAN+rVV10": 3.1, "PBEsol": 1.8, "RPBE": 3.4}, "800 °C": {"r²SCAN": 8.6, "r²SCAN+rVV10": 8.6, "PBEsol": 7.7, "RPBE": 8.7}}, "under PH₃ and H₂": {"100 °C": {"r²SCAN": -14.7, "r²SCAN+rVV10": -14.8, "PBEsol": -18.6, "RPBE": -12.2}, "400 °C": {"r²SCAN": 2.1, "r²SCAN+rVV10": 2.1, "PBEsol": -0.1, "RPBE": 3.5}, "800 °C": {"r²SCAN": 10.1, "r²SCAN+rVV10": 10.0, "PBEsol": 8.7, "RPBE": 10.9}}}}, "the lowest form, in r²SCAN": {"form": "The guest lies 1.9 Å from the nearest site, which is one of Rh.", "guest's nearest atoms' distances, Å": {"Rh": [2.16, 2.16, 2.16, 2.16, 2.16, 2.16]}, "guest's Bader charge, e": 0.55, "guest's Bader volume, Å³": 8.8, "quanta of the guest's vibrations, meV": [58, 58, 58], "relaxation volume, Å³": 18.9, "strain energy of the fixed cell, eV": 0.21, "atoms around the guest (x y z from it, Å)": "Rh 0.00 0.00 -2.16; Rh 0.00 0.00 2.16; Rh -2.16 0.00 0.00; Rh 2.16 0.00 0.00; Rh 0.00 -2.16 0.00; Rh 0.00 2.16 0.00; Rh -1.93 -1.93 -1.93; Rh -1.93 1.93 -1.93; Rh 1.93 -1.93 -1.93; Rh 1.93 1.93 -1.93; Rh -1.93 -1.93 1.93; Rh -1.93 1.93 1.93; Rh 1.93 -1.93 1.93; Rh 1.93 1.93 1.93"}, "the highest saddle for travel in all three dimensions, in r²SCAN": {"on a hop in which": "the guest moves 1.64 Å", "form": "The guest lies 1.56 Å from the nearest site, which is one of Rh.", "guest's nearest atoms' distances, Å": {"Rh": [2.05, 2.05, 2.05, 2.19]}, "guest's Bader charge, e": 0.9, "guest's Bader volume, Å³": 9.1, "quanta of the guest's vibrations across the path, meV": [66, 66], "relaxation volume, Å³": 21.7, "strain energy of the fixed cell, eV": 0.28, "atoms around the guest (x y z from it, Å)": "Rh -0.97 -1.53 0.97; Rh 1.53 0.97 0.97; Rh -0.97 0.97 -1.53; Rh 1.27 -1.27 -1.27; Rh -0.72 0.72 2.63; Rh -0.72 2.63 0.72; Rh -2.63 0.72 0.72; Rh 1.19 -1.19 2.64; Rh -2.64 -1.19 -1.19; Rh 1.19 2.64 -1.19; Rh -0.75 -1.19 -3.11; Rh 1.19 0.75 -3.11; Rh 3.11 -1.19 0.75; Rh 1.19 -3.11 0.75; Rh -0.75 -3.11 -1.19; Rh 3.11 0.75 -1.19"}, "path": {"about": "These hops can be repeated without end, with any steps between forms that differ by under 0.35 Å, which are taken to have no barrier and aren't listed. Energies here are r²SCAN's with the quicker settings, which can be 0.1 eV or more off, over form A, which is the lowest. A form with no energy wasn't fully relaxed in DFT, and its shape may be a learned potential's.", "forms": {"A": {"energy, eV": 0.0, "form": "The guest lies 1.9 Å from the nearest site, which is one of Rh.", "guest's nearest atoms' distances, Å": {"Rh": [2.16, 2.16, 2.16, 2.16, 2.16, 2.16]}}, "B": {"energy, eV": null, "form": "The guest lies 1.64 Å from the nearest site, which is one of Rh.", "guest's nearest atoms' distances, Å": {"Rh": [2.06, 2.06, 2.06, 2.06]}}}, "hops": [{"from": "A", "to": "B", "in which": "the guest moves 1.64 Å", "top, eV": 2.05}, {"from": "B", "to": "A", "in which": "the guest moves 1.64 Å", "top, eV": 2.05}]}, "notes_on_the_results": {"doubts": ["The fixed cell holds 0.28 eV of strain with the highest saddle, and in a larger one its energy would probably be lower by half of that or more."]}, "run_times": ["a perfect crystal, relaxed in r²SCAN in VASP, 3 runs (1 atoms): 52 to 137 s each on 32 vCPUs (AMD EPYC, Intel Xeon).", "a perfect crystal, relaxed in PBEsol in VASP, 2 runs (1 atoms): 45 to 50 s each on 32 vCPUs (AMD EPYC).", "a perfect crystal, relaxed in RPBE in VASP, 2 runs (1 atoms): 49 s each on 32 vCPUs (AMD EPYC).", "a perfect crystal, relaxed in r²SCAN+rVV10 in VASP, 2 runs (1 atoms): 92 to 98 s each on 32 vCPUs (AMD EPYC).", "a reference gas, relaxed in r²SCAN in VASP, with its vibrations, 3 runs (2 to 4 atoms): 186 to 377 s each on 16 vCPUs (AMD EPYC).", "a reference gas, relaxed in PBEsol in VASP, with its vibrations, 3 runs (2 to 4 atoms): 65 to 195 s each on 16 vCPUs (AMD EPYC, Intel Xeon).", "a reference gas, relaxed in RPBE in VASP, with its vibrations, 3 runs (2 to 4 atoms): 90 to 153 s each on 16 vCPUs (AMD EPYC).", "a reference gas, relaxed in r²SCAN+rVV10 in VASP, with its vibrations, 3 runs (2 to 4 atoms): 446 to 859 s each on 16 vCPUs (AMD EPYC).", "single points in r²SCAN and r²SCAN+rVV10 in VASP, with Bader charges by critic2, and r²SCAN's levels on the fine mesh, 3 runs (108 to 109 atoms): 3,563 to 5,362 s each on 32 vCPUs (AMD EPYC).", "a PBEsol single point in VASP, on the coarse mesh, 3 runs (108 to 109 atoms): 1,050 to 1,381 s each on 16 vCPUs (AMD EPYC, Intel Xeon).", "a RPBE single point in VASP, on the coarse mesh, 3 runs (108 to 109 atoms): 1,496 to 1,948 s each on 16 vCPUs (AMD EPYC).", "a search for forms and paths with the learned potential PET-OMat-S 1.0, which only proposes structures (109 atoms): 698 s on 8 vCPUs (AMD EPYC).", "a search for forms and paths with the learned potential PET-MAD-S 1.6, which only proposes structures (109 atoms): 1,058 s on 8 vCPUs (AMD EPYC).", "the choice of the next runs, with any further paths from the learned potential PET-OMat-S 1.0, 3 runs: 1 to 2 s each on 4 vCPUs (AMD EPYC).", "a r²SCAN single point in VASP, to screen a proposed structure, 3 runs (109 atoms): 961 to 1,517 s each on 16 vCPUs (AMD EPYC, Intel Xeon).", "a r²SCAN relaxation in VASP, with the guest's force constants (109 atoms): 3,047 s on 32 vCPUs (AMD EPYC).", "a r²SCAN search for a saddle in VASP, with the guest's force constants and a descent to its ends (109 atoms): 5,737 s on 32 vCPUs (AMD EPYC).", "PBEsol single points in VASP, with and without spin, 2 runs (109 atoms): 2,076 to 2,666 s each on 16 vCPUs (AMD EPYC, Intel Xeon)."]}